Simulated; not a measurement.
{"property": "segregation of a dopant, solute or vacancy to a planar fault", "host": "Al3Sc", "host_structure": "L1₂", "fault": "coherent twin boundary on (1 1 1)", "guest": "Fe on a site of Al", "series": ["Guests on sites of Al at the coherent twin boundary on (1 1 1) in L1₂ Al3Sc"], "definition": "A segregation energy is that of the cell with the guest at a site, less that with it at the reference, 7.1 Å from the fault's middle. A negative one means that the fault binds the guest. The crystal is mirrored across the boundary.", "method": "r²SCAN, with plane waves and PAW, in a fixed periodic cell of 168 sites, in which the faults lie 16 Å apart and the guest 10.0 Å from its images. The learned potential PET-MAD, which knows no charge, relaxed 12 starts, with the guest or its neighbours pushed off each site. r²SCAN relaxed every atom, from each ideal site, keeping each start's symmetry. The plane waves faded out smoothly about a cutoff of 510 eV, with Gaussian smearing of 0.2 eV, and energies are taken to zero width. It was relaxed on 3×3×1 k-points, and its energy is on 7×7×2. The DFT code's search for lower electronic states ran on each final structure, on the coarser mesh, and included magnetic ones. PBEsol and RPBE repeated the main sites as single points on r²SCAN's structures, at 390 and 390 eV. The structures were scaled by 0.996 for PBEsol and 1.013 for RPBE, which brings the pure host to that functional's own volume. There is no spin–orbit coupling, and no vibration or temperature. Neighbours are listed out to 3.53 Å, or to 1.22 times the nearest one's distance if that is more.", "known_errors": "These segregation energies haven't been checked against measurements. Wider or longer cells, or denser k-meshes, moved the energies of ten substitutional solutes in nonmagnetic elemental metals by 0.005 eV (5%) on average, and at most by 0.02. Larger cells weren't tried in compounds. A search with three times the starts and no symmetry changed one of 13 cases drawn at random, none of them an interstitial, by over 0.01 eV. That was Ni in TiN, by 0.06, which can leave its site in several directions. A metal's expansion is an estimate, corrected by the finer mesh's stress and a guessed stiffness, and can differ by 0.05 Å from its relaxed structure's.", "segregation_energy_on_the_site_nearest_the_fault's_middle_eV": {"r2SCAN": -0.08, "PBEsol": -0.131, "RPBE": -0.094}, "agreement": "The methods agree on the sign. They span 0.051, or 50% of their mean size.", "sites": [{"height_ang": 0.0, "segregation_energy_eV": {"r2SCAN": -0.08, "PBEsol": -0.131, "RPBE": -0.094}, "r2SCAN": {"without_the_guest": {"neighbours_ang": "2 Al at 2.747, 4 Al at 2.855, 2 Sc at 2.891, 2 Sc at 2.914, 2 Al at 3.032", "bader_charge_e": -0.5}, "neighbours_ang": "2 Al at 2.731, 4 Al at 2.800, 2 Al at 2.841, 2 Sc at 2.874, 2 Sc at 2.922", "move_off_the_site_ang": 0.12, "moment_muB": 2.44, "segregation_on_the_coarser_mesh_eV": -0.078}}, {"height_ang": -2.34, "segregation_energy_eV": {"r2SCAN": -0.01, "PBEsol": 0.001, "RPBE": 0.003}, "r2SCAN": {"without_the_guest": {"neighbours_ang": "2 Al at 2.855, 2 Sc at 2.878, 2 Al at 2.885, 4 Al at 2.890, 2 Sc at 2.890", "bader_charge_e": -0.38}, "neighbours_ang": "2 Al at 2.769, 2 Al at 2.793, 4 Al at 2.805, 1 Sc at 2.884, 1 Sc at 2.906, 2 Sc at 2.918", "move_off_the_site_ang": 0.01, "bader_charge_e": -0.7, "moment_muB": 2.52, "segregation_on_the_coarser_mesh_eV": -0.001}}, {"height_ang": -4.7, "segregation_energy_eV": {"r2SCAN": 0.014}, "r2SCAN": {"without_the_guest": {"neighbours_ang": "4 Al at 2.887, 4 Al at 2.890, 3 Sc at 2.891, 1 Sc at 2.898", "bader_charge_e": -0.42}, "neighbours_ang": "6 Al at 2.794, 2 Al at 2.802, 1 Sc at 2.912, 3 Sc at 2.917", "move_off_the_site_ang": 0.0, "bader_charge_e": -0.72, "moment_muB": 2.5, "segregation_on_the_coarser_mesh_eV": 0.013}}, {"height_ang": -7.06, "role": "the reference", "stands_at_eV": 0.0, "r2SCAN": {"without_the_guest": {"neighbours_ang": "3 Sc at 2.889, 8 Al at 2.890, 1 Sc at 2.896", "bader_charge_e": -0.42}, "neighbours_ang": "8 Al at 2.798, 1 Sc at 2.905, 3 Sc at 2.918", "move_off_the_site_ang": 0.0, "bader_charge_e": -0.71, "moment_muB": 2.51}}], "change_in_the_fault's_energy_for_each_percent_of_those_sites_mJ_per_m2": {"about": "It's an estimate for dilute guests spread at random, with no segregation. One part sums the energies on the 3 atomic planes of Al nearest the fault, and is uncertain by about 0.7, from the reference alone. The other is from the fault's own stress, as each per cent changes the lattice by −0.043%, taken as alike along all axes.", "r2SCAN": -0.9, "its_parts": {"from_the_sites": -1.6, "from_the_lattice": 0.8}}, "relaxation_volume_at_the_reference_from_the_cell's_pressure_r2SCAN_ang3": -2.9, "clean_fault_r2SCAN": {"energy_mJ_per_m2": 72.7, "expansion_along_the_normal_ang": -0.05, "volume_for_each_site_ang3": 17.02}, "perfect_crystal_r2SCAN": {"space_group": "Pm-3m (221)", "unstrained_cell_to_which_the_indices_refer": {"a_ang": 4.087, "b_ang": 4.087, "c_ang": 4.087, "alpha": 90.0, "beta": 90.0, "gamma": 90.0}, "bulk_modulus_at_fixed_shape_and_sites_GPa": 94}, "structures_r2SCAN": {"about": "The atoms are those nearest the guest, in Å from it, with z along the fault's normal.", "cell_ang": [[8.669, -5.005, 0.0], [0.0, 10.01, 0.0], [0.0, 0.0, 32.951]], "at_a_height_of_0.0_ang": ["Fe 0.000 0.000 0.000", "Al -1.413 2.337 0.000", "Al -2.731 0.055 0.000", "Al -1.433 -0.785 -2.274", "Al -1.433 -0.785 2.274", "Al -0.037 1.634 -2.274", "Al -0.037 1.634 2.274", "Al 1.379 -2.484 0.000", "Al 2.841 0.048 0.000", "Sc 1.423 -0.822 -2.358", "Sc 1.423 -0.822 2.358", "Sc -1.494 -2.511 0.000", "Sc 1.428 2.549 0.000", "Al -0.036 -3.319 -2.343", "Al -0.036 -3.319 2.343", "Al 2.857 1.691 -2.343", "Al 2.857 1.691 2.343", "Al -2.918 1.685 -2.345", "Al -2.918 1.685 2.345", "Al 0.047 -4.933 0.000", "Al 4.295 2.426 0.000", "Al 2.859 -3.316 -2.334", "Al 4.301 -0.818 -2.334", "Al 4.301 -0.818 2.334", "Al 2.859 -3.316 2.334", "Al -0.041 -1.652 -4.690", "Al -0.041 -1.652 4.690", "Al 1.410 0.862 -4.690", "Al 1.410 0.862 4.690", "Sc -1.475 0.852 -4.687"], "at_the_reference": ["Fe 0.000 0.000 0.000", "Al 1.411 -0.796 -2.280", "Al 0.016 1.620 -2.280", "Al -1.404 -2.420 0.012", "Al -2.798 -0.006 0.012", "Al 2.798 0.008 -0.008", "Al 1.406 2.419 -0.008", "Al -0.012 -1.619 2.283", "Al -1.408 0.799 2.283", "Sc -1.451 -0.838 -2.373", "Sc 1.454 0.840 2.387", "Sc 1.460 -2.526 -0.001", "Sc -1.458 2.527 -0.001", "Al 0.004 -3.332 -2.352", "Al -2.883 1.670 -2.352", "Al 2.883 -1.669 2.355", "Al -0.004 3.331 2.355", "Al 2.903 1.676 -2.363", "Al -2.904 -1.676 2.365", "Al 1.439 -0.841 4.703", "Al -0.008 1.666 4.703", "Al 0.009 -1.664 -4.707", "Al -1.437 0.840 -4.707", "Al -4.328 -0.830 -2.350", "Al -2.882 -3.333 -2.350", "Al 1.440 -4.161 2.362", "Al -2.884 3.327 2.362", "Al 4.330 0.833 2.353", "Al 2.887 3.334 2.353", "Al 2.889 -3.328 -2.359"]}, "run_times": ["r²SCAN relaxation of the perfect crystal, in the DFT code (4 atoms): 14 s on 8 vCPUs (AMD EPYC).", "a search of a boundary's structures on the learned potential PET-MAD (56 atoms): 54 s on 16 vCPUs (AMD EPYC).", "r²SCAN relaxation of a fault, with single points of it and of the perfect crystal, in the DFT code (56 atoms): 358 s on 16 vCPUs (AMD EPYC).", "a search of a guest's sites and forms on the learned potential PET-MAD (168 atoms): 57 s on 16 vCPUs (Intel Xeon).", "r²SCAN runs of the wide cell without a guest, in the DFT code, 2 runs (168 atoms): 114 to 119 s each on 16 vCPUs (AMD EPYC, Intel Xeon).", "r²SCAN relaxation and single point of a guest at one site, in the DFT code, 4 runs (168 atoms): 1,203 to 1,794 s each on 32 vCPUs (AMD EPYC 9755).", "PBEsol search for the perfect crystal's volume, in the DFT code (4 atoms): 5 s on 8 vCPUs (AMD EPYC).", "PBEsol single points on r²SCAN's structures, in the DFT code, 3 runs (168 atoms): 780 to 842 s each on 16 vCPUs (AMD EPYC 9755, Intel Xeon 6975P-C).", "RPBE search for the perfect crystal's volume, in the DFT code (4 atoms): 6 s on 8 vCPUs (AMD EPYC).", "RPBE single points on r²SCAN's structures, in the DFT code, 3 runs (168 atoms): 839 to 1,535 s each on 16 vCPUs (Intel Xeon 6975P-C, Intel Xeon Platinum 8375C, Intel Xeon Platinum 8488C)."]}